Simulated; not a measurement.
{"material": "R-3m MoB₂(10-14) on Pmc2₁ AlInN₂(100) [wurtzite (11-20)]", "family": "metals on semiconductors and insulators", "design": {"substrate": "AlInN2", "film": "MoB2", "fit": 1}, "method": "One abrupt interface between two stoichiometric slabs in vacuum, at 0 K, with the film strained to the substrate. Indices are on the axes of each space group's standard setting. Each crystal was relaxed beforehand in r²SCAN+rVV10 in VASP. The learned potential PET-MAD ranked its faces and endings, and with D3 chose the arrangement, and but for magnetic metals and some other magnets set the film's thinning and inner displacements and each slab's far face, which DFT holds as they are. r²SCAN+rVV10 in our DFT code (PAW, 480 eV, dipole correction) relaxed up to 6 Å on each side of the interface, and the same atoms of each slab alone, for up to three pairs of endings. The values are those of the pair with the highest work of separation less the cost of its two cuts, which is the potential's less what the bare slabs gain in DFT. Band edges are those of the unstrained bulk crystals in HSE06, plus any spin–orbit shift from r²SCAN in VASP, lined up by the atoms' potentials in each slab's middle, and followed to the interface along any field there.", "check_against_measurements": {"summary": "The barriers were compared with published measurements on 249 pairs, whatever face was measured and with a pair's two barriers related by its measured gap, and were 0.45 eV off for electrons and 0.53 for holes (root mean square), with the largest misses on wide gaps. Their differences between two substrates under one metal beat predicting none, though for electrons only narrowly without the gaps of over 5 eV, but those between two metals on one substrate didn't: they were 0.44 eV off against 0.38, though 70% of those measured at 0.2 eV or more had the right sign. The works were compared with those of 62 pairs, mostly from liquid drops on ceramics or glass and then raised by 28% (the median by which the solid metals' calculated surface energies exceed their liquids' measured surface tensions), and were 0.76 J/m² too high on average, most of all on nitrides, SiC and diamond, and their differences were worse than predicting none (1.04 against 0.54 J/m²). The dipole is unchecked. Where two metals' barriers were calculated to differ by 0.65 eV or more, the measured difference was typically a third of that, so a ranking of metals is the calculation's, and may not hold in real contacts. The 25 electron barriers that were calculated at 0.6 eV or less, with 1.5 eV or more for holes, were 0.5 eV too low on average. About a fifth of the library was added after this comparison: most of its magnets, ordered alloys and semimetals, every crystal of over 24 atoms, and those with Pr, Nd or a noble gas. Eleven electron barriers with those metals, seven of them Cr's, were then 0.77 eV off, or 0.43 without Cr on BN, which was 2.2 eV too low. Three more were stopped unfinished.", "properties": {"electron barrier": {"bar": "missed, with an error in a change of substrate of 0.63 eV, against a bar of 0.40 and 1.31 for predicting no change", "least_change_taken_as_resolved": "0.65 eV"}, "hole barrier": {"bar": "missed, with an error in a change of substrate of 0.80 eV, against a bar of 0.40 and 1.71 for predicting no change", "least_change_taken_as_resolved": "0.8 eV"}}, "failed": {"a barrier's change between two metals on one substrate": "an error of 0.44 eV, against a bar of 0.40 and 0.38 for predicting no change", "work of separation": "an error in a change of 1.04 J/m², against a bar of 0.45 and 0.54 for predicting no change"}}, "known_limit": "Against measurements of liquid metals on crystals with a gap, this method's works of separation did worse than predicting no change. They are those of ideal, clean faces, and can be many times the measured ones, above all on diamond, SiC and nitrides.", "warnings": ["Under this face, AlInN₂'s ordered cell has planes with unlike shares of In and Al, where a random alloy's are alike. So its bare levels and the values belong to this ordering and ending, and needn't be the alloy's.", "AlInN₂ is a small ordered cell, which stands for a crystal whose mixed atoms are usually disordered. Its gap and band edges may differ from a random one's by a few tenths of an eV.", "Nothing tests how far the two crystals would react in time, or whether this interface could be grown. Other faces, endings or oxygen contents can give very different values."], "caution": "Some of these results are doubtful; see the notes after them.", "substrate": {"formula": "AlInN2", "space_group": "Pmc2_1", "lattice_lengths_A": [3.288, 5.762, 5.368], "face": "(100)", "cells_in_the_ending": 1, "outer_planes_before_relaxing": "In₂N₂, Al₂N₂ at 1.6 Å", "on_the_relaxed_bare_face": "each element's outermost atom lies at a depth of 0.0 Å for N, 0.0 Å for In and 1.6 Å for Al", "hse06_gap_eV": 2.51, "r2scan_rvv10_gap_without_spin_orbit_coupling_eV": 1.75, "spin_orbit_coupling_included": true, "bare_ionisation_energy_eV": 5.72, "bare_electron_affinity_eV": 3.2}, "film": {"formula": "MoB2", "space_group": "R-3m", "lattice_lengths_A": [3.009, 3.009, 20.905], "face": "(10-14)", "cells_in_the_ending": 1, "outer_planes_before_relaxing": "MoB₂, MoB₂ at 1.0 Å, MoB₂ at 2.4 Å", "on_the_relaxed_bare_face": "each element's outermost atom lies at a depth of 0.0 Å for B and 0.1 Å for Mo", "note": "The lattice lengths are the unstrained crystal's, and the bare levels the strained film's.", "bare_work_function_eV": 4.91}, "fit": "4 cells of MoB₂(10-14) on 3 of AlInN₂(100), with [1-210] along [010], in 92.8 Å² and 264 atoms; the film is strained by +3.4% and −4.3% in the plane and +0.2% along its normal", "values": {"electron_barrier_eV": -0.01, "hole_barrier_eV": 2.52, "work_of_separation_J_per_m2": 2.38, "shortest_distance_across_A": 1.5, "interface_dipole_eV": 1.72}, "standard_errors": {"work_of_separation_J_per_m2": 0.01, "electron_barrier_eV": 0.26, "hole_barrier_eV": 0.26, "interface_dipole_eV": 0.73, "shortest_distance_across_A": 0.02}, "definitions": {"electron_barrier_eV": "The substrate's conduction edge less the Fermi level.", "hole_barrier_eV": "The Fermi level less the substrate's valence edge.", "work_of_separation_J_per_m2": "The energy to part the interface into two relaxed slabs, with the film still strained.", "shortest_distance_across_A": "The shortest distance between an atom of the substrate and one of the film.", "interface_dipole_eV": "How far joining raises the film's levels against the substrate's, from where a common vacuum level puts them.", "standard_errors": "Rough allowances for tied endings, a field in a slab, charge in r²SCAN's bands or a semimetal's gap on the k-mesh. They aren't statistical, and leave out the method's own error."}, "search": ["the learned potential PET-MAD, with D3's dispersion, relaxed 32 placings of 2 pairs of endings, and has a work of separation of 2.41 J/m² for this one", "AlInN₂ ends, before relaxing and in one cell of its face, in In₂N₂, Al₂N₂ at 1.6 Å", "MoB₂ ends, before relaxing and in one cell of its face, in MoB₂, MoB₂ at 1.0 Å, MoB₂ at 2.4 Å", "AlInN₂'s indices are on its ordered cell's axes, and its (100) is the (11-20) face of its parent wurtzite"], "other_endings": ["in the same DFT with AlInN₂ ending in Al₂N₂, In₂N₂ at 1.6 Å, which ranks 0.02 J/m² behind: electron barrier 0.32 eV, hole barrier 2.19 eV, dipole +0.31 eV and work of separation 2.37 J/m², with a bare ionisation energy of 6.79 eV for AlInN₂ and B–N nearest across (its joined cell's furthest atom, of N, moved 0.50 Å)", "another pair of endings ties with the first, in this ranking or in the potential's alone, so its values could have come first"], "bonding": "shortest distance across 1.50 Å (B–N, the film's atom first); contacts within 1.17 times their covalent radii and 0.7 Å of both atoms' shortest: B–N 4.3 per nm² at 1.50–1.51 Å, B–In 4.3 per nm² at 2.17 Å, Mo–In 4.3 per nm² at 2.64–2.87 Å", "structure": {"cell_A": [[0.0, 5.762, 0.0], [-16.105, 0.0, 0.0], [0.0, 0.0, 43.2]], "symbols": "Al Al N N In In N N Al Al N N In In N N Al Al N N In In N N Al Al N N In In N N Al Al N N In In N N Al Al N N In In N N Al Al N N In In N N Al Al N N In In N N Al Al N N In In N N Al Al N N In In N N Al Al N N In In N N Al Al N N In In N N Al Al N N In In N N Al Al N N In In N N Al Al N N In In N N Al Al N N In In N N Al Al N N In In N N Al Al N N In In N N B Mo B B Mo B B Mo B B Mo B B Mo B B Mo B B Mo B B Mo B B Mo B B Mo B B Mo B B Mo B B Mo B B Mo B B Mo B B Mo B B Mo B B Mo B B Mo B B Mo B B Mo B B Mo B B Mo B B Mo B B Mo B B Mo B B Mo B B Mo B B Mo B B Mo B B Mo B B Mo B B Mo B B Mo B B Mo B B Mo B B Mo B B Mo B B Mo B B Mo B", "substrate_atoms": 144, "positions_from_the_learned_potential_A": [[-7.98, 3.59, 6.83], [-10.66, 2.18, 6.83], [-6.23, 3.67, 6.52], [-8.91, 2.1, 6.52], [-10.76, 4.79, 8.11], [-8.08, 0.98, 8.1], [-8.59, 4.67, 8.23], [-5.9, 1.09, 8.23], [-8.04, 3.79, 9.86], [-10.72, 1.97, 9.86], [-6.15, 3.68, 9.81], [-8.83, 2.08, 9.81], [-10.73, 4.75, 11.48], [-8.05, 1.01, 11.48], [-8.55, 4.67, 11.48], [-5.87, 1.09, 11.48], [-8.04, 3.81, 13.12], [-10.73, 1.96, 13.12], [-6.16, 3.65, 13.12], [-8.85, 2.11, 13.12], [-10.73, 4.75, 14.76], [-8.05, 1.01, 14.76], [-8.55, 4.67, 14.76], [-5.87, 1.09, 14.76], [-8.04, 3.81, 16.41], [-10.73, 1.96, 16.41], [-6.16, 3.65, 16.41], [-8.85, 2.11, 16.41], [-10.73, 4.75, 18.05], [-8.05, 1.01, 18.05], [-8.55, 4.67, 18.05], [-5.87, 1.09, 18.05], [-8.04, 3.81, 19.7], [-10.73, 1.96, 19.7], [-6.16, 3.65, 19.7], [-8.85, 2.11, 19.7], [-10.72, 4.75, 21.31], [-8.07, 0.97, 21.29], [-8.57, 4.64, 21.41], [-5.91, 1.03, 21.2], [-8.1, 3.74, 23.02], [-10.65, 1.95, 23.07], [-6.24, 3.53, 22.98], [-8.8, 2.03, 23.0], [-11.56, 4.81, 24.55], [-7.73, 1.14, 24.58], [-8.48, 4.35, 24.99], [-5.67, 0.7, 24.13], [-2.61, 3.59, 6.83], [-5.29, 2.18, 6.83], [-0.86, 3.67, 6.52], [-3.54, 2.1, 6.52], [-5.39, 4.79, 8.11], [-2.71, 0.98, 8.1], [-3.22, 4.67, 8.23], [-0.54, 1.09, 8.23], [-2.67, 3.79, 9.86], [-5.35, 1.97, 9.86], [-0.78, 3.68, 9.81], [-3.47, 2.08, 9.81], [-5.36, 4.75, 11.48], [-2.68, 1.01, 11.48], [-3.18, 4.67, 11.48], [-0.5, 1.09, 11.48], [-2.67, 3.81, 13.12], [-5.36, 1.96, 13.12], [-0.8, 3.65, 13.12], [-3.48, 2.11, 13.12], [-5.36, 4.75, 14.76], [-2.68, 1.01, 14.76], [-3.18, 4.67, 14.76], [-0.5, 1.09, 14.76], [-2.67, 3.81, 16.41], [-5.36, 1.96, 16.41], [-0.8, 3.65, 16.41], [-3.48, 2.11, 16.41], [-5.36, 4.75, 18.05], [-2.68, 1.01, 18.05], [-3.18, 4.67, 18.05], [-0.5, 1.09, 18.05], [-2.67, 3.81, 19.7], [-5.36, 1.96, 19.7], [-0.8, 3.65, 19.7], [-3.48, 2.11, 19.7], [-5.38, 4.73, 21.38], [-2.67, 1.01, 21.31], [-3.18, 4.68, 21.45], [-0.51, 1.12, 21.41], [-2.6, 3.8, 23.08], [-5.38, 1.9, 22.74], [-0.75, 3.74, 23.01], [-3.51, 2.19, 22.89], [-5.7, 4.4, 24.8], [-3.5, 0.94, 24.55], [-2.79, 4.41, 25.0], [-0.42, 1.38, 24.99], [-13.35, 3.59, 6.83], [-16.03, 2.18, 6.83], [-11.6, 3.67, 6.52], [-14.28, 2.1, 6.52], [-0.03, 4.79, 8.11], [-13.45, 0.98, 8.1], [-13.96, 4.67, 8.23], [-11.27, 1.09, 8.23], [-13.4, 3.79, 9.86], [-16.09, 1.97, 9.86], [-11.52, 3.68, 9.81], [-14.2, 2.08, 9.81], [-16.1, 4.75, 11.48], [-13.42, 1.01, 11.48], [-13.92, 4.67, 11.48], [-11.24, 1.09, 11.48], [-13.41, 3.81, 13.12], [-16.09, 1.96, 13.12], [-11.53, 3.65, 13.12], [-14.22, 2.11, 13.12], [-16.1, 4.75, 14.76], [-13.42, 1.01, 14.76], [-13.92, 4.67, 14.76], [-11.24, 1.09, 14.76], [-13.41, 3.81, 16.41], [-16.09, 1.96, 16.41], [-11.53, 3.65, 16.41], [-14.22, 2.11, 16.41], [-16.1, 4.75, 18.05], [-13.42, 1.01, 18.05], [-13.92, 4.67, 18.05], [-11.24, 1.09, 18.05], [-13.41, 3.81, 19.7], [-16.09, 1.96, 19.7], [-11.53, 3.65, 19.7], [-14.22, 2.11, 19.7], [-0.02, 4.79, 21.29], [-13.43, 1.04, 21.39], [-13.97, 4.74, 21.19], [-11.23, 1.08, 21.44], [-13.43, 3.87, 22.73], [-0.05, 2.02, 23.02], [-11.56, 3.57, 22.89], [-14.3, 2.25, 22.98], [-15.76, 4.63, 24.58], [-13.75, 1.39, 24.8], [-13.71, 5.1, 24.09], [-10.84, 1.35, 25.01], [-12.21, 2.87, 36.49], [-2.43, 4.31, 36.54], [-0.68, 2.87, 36.68], [-0.16, 4.31, 36.06], [-14.48, 5.75, 35.74], [-12.67, 4.31, 35.81], [-11.22, 4.31, 34.43], [-1.32, 2.87, 34.37], [-15.56, 4.31, 34.36], [-15.18, 5.75, 33.54], [-13.28, 4.31, 33.47], [-11.41, 5.75, 33.37], [-1.96, 2.86, 32.13], [-0.1, 4.31, 32.04], [-14.29, 2.87, 32.0], [-13.93, 4.31, 31.19], [-12.02, 5.75, 31.14], [-2.11, 4.3, 31.05], [-0.72, 4.31, 29.79], [-14.97, 2.86, 29.72], [-13.05, 4.31, 29.65], [-12.67, 0.0, 28.86], [-2.75, 4.3, 28.83], [-0.9, 5.75, 28.72], [-15.61, 2.82, 27.46], [-13.78, 4.32, 27.47], [-11.9, 2.84, 27.24], [-11.5, 4.31, 26.66], [-1.59, 0.02, 26.49], [-15.93, 4.3, 26.75], [-4.15, 2.87, 36.49], [-10.48, 4.31, 36.54], [-8.74, 2.87, 36.68], [-8.21, 4.31, 36.06], [-6.42, 5.75, 35.74], [-4.61, 4.31, 35.81], [-3.17, 4.31, 34.43], [-9.37, 2.87, 34.37], [-7.51, 4.31, 34.36], [-7.13, 5.75, 33.54], [-5.22, 4.31, 33.47], [-3.36, 5.75, 33.37], [-10.01, 2.86, 32.13], [-8.15, 4.31, 32.04], [-6.24, 2.87, 32.0], [-5.87, 4.31, 31.2], [-3.97, 5.75, 31.14], [-10.16, 4.31, 31.06], [-8.77, 4.31, 29.81], [-6.91, 2.88, 29.72], [-5.0, 4.3, 29.68], [-4.62, 5.74, 28.86], [-10.77, 4.31, 28.79], [-8.96, 5.75, 28.72], [-7.56, 2.92, 27.46], [-5.69, 4.3, 27.45], [-3.85, 2.9, 27.24], [-3.5, 4.31, 26.32], [-9.63, 5.71, 26.49], [-7.82, 4.31, 26.36], [-12.21, 5.75, 36.49], [-2.43, 1.43, 36.54], [-0.68, 5.75, 36.68], [-0.16, 1.43, 36.06], [-14.48, 2.87, 35.74], [-12.67, 1.43, 35.81], [-11.22, 1.43, 34.43], [-1.32, 5.75, 34.37], [-15.56, 1.43, 34.36], [-15.18, 2.87, 33.54], [-13.28, 1.43, 33.47], [-11.41, 2.87, 33.37], [-1.96, 5.75, 32.13], [-0.1, 1.43, 32.04], [-14.29, 5.75, 32.0], [-13.93, 1.43, 31.2], [-12.02, 2.88, 31.14], [-2.11, 1.42, 31.06], [-0.72, 1.43, 29.81], [-14.97, 5.76, 29.72], [-13.05, 1.43, 29.68], [-12.67, 2.87, 28.85], [-2.72, 1.43, 28.79], [-0.91, 2.86, 28.71], [-15.62, 0.03, 27.48], [-13.74, 1.44, 27.45], [-11.89, 0.02, 27.28], [-11.55, 1.43, 26.33], [-1.57, 2.81, 26.53], [-15.87, 1.43, 26.36], [-4.15, 5.75, 36.49], [-10.48, 1.43, 36.54], [-8.74, 5.75, 36.68], [-8.21, 1.43, 36.06], [-6.42, 2.87, 35.74], [-4.61, 1.43, 35.81], [-3.17, 1.43, 34.43], [-9.37, 5.75, 34.37], [-7.51, 1.43, 34.36], [-7.13, 2.87, 33.54], [-5.22, 1.43, 33.47], [-3.36, 2.87, 33.37], [-10.01, 5.75, 32.13], [-8.15, 1.43, 32.04], [-6.24, 5.75, 32.0], [-5.87, 1.43, 31.19], [-3.97, 2.86, 31.14], [-10.17, 1.43, 31.05], [-8.78, 1.43, 29.79], [-6.92, 5.74, 29.72], [-5.0, 1.43, 29.65], [-4.62, 2.87, 28.84], [-10.81, 1.44, 28.83], [-8.96, 2.87, 28.71], [-7.56, 5.71, 27.48], [-5.73, 1.42, 27.46], [-3.84, 5.71, 27.29], [-3.45, 1.43, 26.66], [-9.63, 2.92, 26.52], [-7.89, 1.44, 26.76]], "relaxed_positions_A": [[-7.98, 3.59, 6.83], [-10.66, 2.18, 6.83], [-6.23, 3.67, 6.52], [-8.91, 2.1, 6.52], [-10.76, 4.79, 8.11], [-8.08, 0.98, 8.1], [-8.59, 4.67, 8.23], [-5.9, 1.09, 8.23], [-8.04, 3.79, 9.86], [-10.72, 1.97, 9.86], [-6.15, 3.68, 9.81], [-8.83, 2.08, 9.81], [-10.73, 4.75, 11.48], [-8.05, 1.01, 11.48], [-8.55, 4.67, 11.48], [-5.87, 1.09, 11.48], [-8.04, 3.81, 13.12], [-10.73, 1.96, 13.12], [-6.16, 3.65, 13.12], [-8.85, 2.11, 13.12], [-10.73, 4.75, 14.76], [-8.05, 1.01, 14.76], [-8.55, 4.67, 14.76], [-5.87, 1.09, 14.76], [-8.04, 3.81, 16.41], [-10.73, 1.96, 16.41], [-6.16, 3.65, 16.41], [-8.85, 2.11, 16.41], [-10.73, 4.75, 18.05], [-8.05, 1.01, 18.05], [-8.55, 4.67, 18.05], [-5.87, 1.09, 18.05], [-8.04, 3.81, 19.7], [-10.73, 1.96, 19.7], [-6.16, 3.65, 19.7], [-8.85, 2.11, 19.7], [-10.71, 4.75, 21.33], [-8.08, 0.98, 21.32], [-8.55, 4.63, 21.41], [-5.93, 1.0, 21.14], [-8.11, 3.72, 23.06], [-10.66, 1.94, 23.13], [-6.26, 3.42, 22.98], [-8.81, 1.99, 23.05], [-11.6, 4.85, 24.57], [-7.57, 1.08, 24.57], [-8.45, 4.43, 24.96], [-5.59, 0.47, 23.91], [-2.61, 3.59, 6.83], [-5.29, 2.18, 6.83], [-0.86, 3.67, 6.52], [-3.54, 2.1, 6.52], [-5.39, 4.79, 8.11], [-2.71, 0.98, 8.1], [-3.22, 4.67, 8.23], [-0.54, 1.09, 8.23], [-2.67, 3.79, 9.86], [-5.35, 1.97, 9.86], [-0.78, 3.68, 9.81], [-3.47, 2.08, 9.81], [-5.36, 4.75, 11.48], [-2.68, 1.01, 11.48], [-3.18, 4.67, 11.48], [-0.5, 1.09, 11.48], [-2.67, 3.81, 13.12], [-5.36, 1.96, 13.12], [-0.8, 3.65, 13.12], [-3.48, 2.11, 13.12], [-5.36, 4.75, 14.76], [-2.68, 1.01, 14.76], [-3.18, 4.67, 14.76], [-0.5, 1.09, 14.76], [-2.67, 3.81, 16.41], [-5.36, 1.96, 16.41], [-0.8, 3.65, 16.41], [-3.48, 2.11, 16.41], [-5.36, 4.75, 18.05], [-2.68, 1.01, 18.05], [-3.18, 4.67, 18.05], [-0.5, 1.09, 18.05], [-2.67, 3.81, 19.7], [-5.36, 1.96, 19.7], [-0.8, 3.65, 19.7], [-3.48, 2.11, 19.7], [-5.39, 4.71, 21.46], [-2.66, 1.01, 21.33], [-3.18, 4.67, 21.44], [-0.5, 1.13, 21.41], [-2.6, 3.81, 23.13], [-5.35, 1.84, 22.68], [-0.75, 3.77, 23.05], [-3.49, 2.19, 22.9], [-5.73, 4.28, 24.83], [-3.54, 0.91, 24.57], [-2.83, 4.38, 25.06], [-0.4, 1.32, 24.96], [-13.35, 3.59, 6.83], [-16.03, 2.18, 6.83], [-11.6, 3.67, 6.52], [-14.28, 2.1, 6.52], [-0.03, 4.79, 8.11], [-13.45, 0.98, 8.1], [-13.96, 4.67, 8.23], [-11.27, 1.09, 8.23], [-13.4, 3.79, 9.86], [-16.09, 1.97, 9.86], [-11.52, 3.68, 9.81], [-14.2, 2.08, 9.81], [-16.1, 4.75, 11.48], [-13.42, 1.01, 11.48], [-13.92, 4.67, 11.48], [-11.24, 1.09, 11.48], [-13.41, 3.81, 13.12], [-16.09, 1.96, 13.12], [-11.53, 3.65, 13.12], [-14.22, 2.11, 13.12], [-16.1, 4.75, 14.76], [-13.42, 1.01, 14.76], [-13.92, 4.67, 14.76], [-11.24, 1.09, 14.76], [-13.41, 3.81, 16.41], [-16.09, 1.96, 16.41], [-11.53, 3.65, 16.41], [-14.22, 2.11, 16.41], [-16.1, 4.75, 18.05], [-13.42, 1.01, 18.05], [-13.92, 4.67, 18.05], [-11.24, 1.09, 18.05], [-13.41, 3.81, 19.7], [-16.09, 1.96, 19.7], [-11.53, 3.65, 19.7], [-14.22, 2.11, 19.7], [-0.02, 4.78, 21.32], [-13.44, 1.05, 21.46], [-13.98, 4.76, 21.14], [-11.23, 1.09, 21.44], [-13.4, 3.92, 22.68], [-0.06, 2.04, 23.06], [-11.55, 3.57, 22.9], [-14.31, 2.34, 22.98], [-15.63, 4.68, 24.57], [-13.78, 1.48, 24.83], [-13.64, 5.28, 23.91], [-10.88, 1.37, 25.06], [-12.29, 2.88, 36.51], [-2.51, 4.32, 36.56], [-0.76, 2.88, 36.7], [-0.24, 4.32, 36.08], [-14.56, 5.76, 35.76], [-12.75, 4.32, 35.83], [-11.3, 4.32, 34.46], [-1.4, 2.88, 34.39], [-15.64, 4.32, 34.38], [-15.26, 5.76, 33.56], [-13.36, 4.32, 33.5], [-11.49, 5.76, 33.4], [-2.04, 2.87, 32.15], [-0.18, 4.32, 32.06], [-14.37, 2.88, 32.02], [-14.0, 4.32, 31.22], [-12.09, 5.76, 31.16], [-2.18, 4.31, 31.06], [-0.82, 4.31, 29.81], [-15.06, 2.88, 29.73], [-13.15, 4.32, 29.68], [-12.77, 0.01, 28.88], [-2.84, 4.31, 28.86], [-0.99, 5.76, 28.74], [-15.73, 2.82, 27.46], [-13.89, 4.32, 27.49], [-11.98, 2.86, 27.28], [-11.59, 4.32, 26.68], [-1.64, 0.04, 26.54], [-15.97, 4.31, 26.68], [-4.23, 2.88, 36.51], [-10.56, 4.32, 36.56], [-8.82, 2.88, 36.7], [-8.29, 4.32, 36.08], [-6.5, 5.76, 35.76], [-4.69, 4.32, 35.83], [-3.25, 4.32, 34.46], [-9.45, 2.88, 34.39], [-7.59, 4.32, 34.38], [-7.21, 5.76, 33.56], [-5.3, 4.32, 33.5], [-3.44, 5.76, 33.4], [-10.09, 2.87, 32.15], [-8.23, 4.32, 32.06], [-6.32, 2.88, 32.02], [-5.94, 4.32, 31.22], [-4.04, 5.75, 31.16], [-10.22, 4.32, 31.08], [-8.88, 4.32, 29.83], [-7.0, 2.88, 29.73], [-5.1, 4.31, 29.71], [-4.72, 5.75, 28.88], [-10.88, 4.32, 28.82], [-9.04, 5.76, 28.74], [-7.68, 2.93, 27.46], [-5.75, 4.3, 27.46], [-3.93, 2.89, 27.28], [-3.58, 4.31, 26.36], [-9.7, 5.71, 26.54], [-7.9, 4.32, 26.36], [-12.29, 5.76, 36.51], [-2.51, 1.44, 36.56], [-0.76, 5.76, 36.7], [-0.24, 1.44, 36.08], [-14.56, 2.88, 35.76], [-12.75, 1.44, 35.83], [-11.3, 1.44, 34.46], [-1.4, 5.76, 34.39], [-15.64, 1.44, 34.38], [-15.26, 2.88, 33.56], [-13.36, 1.44, 33.5], [-11.49, 2.88, 33.4], [-2.04, 5.75, 32.15], [-0.18, 1.43, 32.06], [-14.37, 5.76, 32.02], [-14.0, 1.44, 31.22], [-12.08, 2.88, 31.16], [-2.17, 1.43, 31.08], [-0.82, 1.44, 29.83], [-15.06, 5.77, 29.73], [-13.15, 1.44, 29.71], [-12.77, 2.88, 28.87], [-2.82, 1.43, 28.82], [-0.99, 2.87, 28.72], [-15.73, 0.04, 27.49], [-13.81, 1.45, 27.46], [-11.98, 0.03, 27.32], [-11.63, 1.45, 26.36], [-1.64, 2.82, 26.54], [-15.95, 1.43, 26.36], [-4.23, 5.76, 36.51], [-10.56, 1.44, 36.56], [-8.82, 5.76, 36.7], [-8.29, 1.44, 36.08], [-6.5, 2.88, 35.76], [-4.69, 1.44, 35.83], [-3.25, 1.44, 34.46], [-9.45, 5.76, 34.39], [-7.59, 1.44, 34.38], [-7.21, 2.88, 33.56], [-5.3, 1.44, 33.5], [-3.44, 2.88, 33.4], [-10.09, 5.75, 32.15], [-8.23, 1.43, 32.06], [-6.32, 5.76, 32.02], [-5.95, 1.44, 31.22], [-4.03, 2.88, 31.16], [-10.24, 1.44, 31.06], [-8.88, 1.44, 29.81], [-7.01, 5.75, 29.73], [-5.1, 1.43, 29.68], [-4.72, 2.87, 28.87], [-10.89, 1.45, 28.86], [-9.04, 2.88, 28.72], [-7.68, 5.72, 27.49], [-5.84, 1.43, 27.49], [-3.92, 5.72, 27.32], [-3.54, 1.43, 26.68], [-9.7, 2.93, 26.54], [-7.92, 1.45, 26.68]], "largest_force_eV_per_A": 0.102}, "notes_on_the_results": {"warnings": ["The Fermi level has reached r²SCAN's own conduction band, whose carriers hold it back, so the barriers are less sure. The edges are read just behind the relaxed atoms.", "A negative barrier's size isn't reliable, since the edges were corrected after the charge had settled, and the k-mesh misses the band's extremum. It means that there is little or no barrier, and that the other is about the gap.", "The crystals have begun to react or mix, and the values include that. These atoms have lost at least half of their shortest bonds to their own crystal, and are bonded to the other: 2 N of AlInN₂ (from In to B)."]}, "run_times": ["structure search with the learned potential PET-MAD and D3 (264 atoms): 709 s on 16 vCPUs (AMD EPYC).", "r²SCAN+rVV10 potentials and edges of a bulk crystal in our DFT code (8 atoms): 5 s on 16 vCPUs (AMD EPYC).", "HSE06 band edges of a bulk crystal in our DFT code (8 atoms): 9 s on 16 vCPUs (AMD EPYC).", "r²SCAN+rVV10 relaxation of a slab in our DFT code, 5 runs (120 to 264 atoms): 159 to 1,884 s each on 16 vCPUs (AMD EPYC, Intel Xeon).", "r²SCAN+rVV10 single point of a slab in our DFT code, 5 runs (120 to 264 atoms): 79 to 610 s each on 16 vCPUs (AMD EPYC, Intel Xeon)."]}